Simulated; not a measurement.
{"reaction": "InF3 + CH3 → InF2 + CH3F", "what": "Abstraction in the gas: CH3 takes F from In.", "about": "One reaction of two uncharged molecules in the gas. The first is a precursor for atomic layer or chemical vapour deposition, a fragment of one or the product of its earlier exchanges, and the other a co-reactant, etchant, by-product or radical that it may meet. Such reactions run where doses overlap, and are only analogues of those on a surface. The reaction was listed by rule, so the same pair may react faster in another way, and its molecules may never have been made. Each is taken as a monomer, though some, such as BH3 and many of Al's, dimerise. Formulas show which atoms are joined, and no multiple bonds.", "method": {"program": "PySCF 2.15.1, in Gaussian basis sets with density fitting. Elements beyond Kr have scalar-relativistic core potentials, and lighter ones no relativity.", "search": "The learned potential OrbMol-v2 searched each molecule's shapes, conformers and spins. It sought the path from random guesses with the bonds half made, and by drawing the free molecules together, and followed each saddle down on both sides. Isomers of one complex are taken to interconvert freely.", "structures": "The lowest few forms of each molecule and the lowest path's saddles were relaxed in ωB97X-D3(BJ), in def2-TZVP with def2-SVP on C and H. So were that path's intermediates, and the reactants' complex and the deepest one where the potential binds them by over 34 kJ/mol, in one whole spin. That functional also gave the harmonic vibrations (by finite differences), the dipoles, the Mayer bond orders and the Hirshfeld charges, whose free atoms are spherical, spin-restricted Hartree–Fock ones.", "energies": "Single points on those structures in def2-TZVPD, with no counterpoise correction. ωB97M-V is the main method, and each molecule has the spin that is lowest in it. Open shells are unrestricted, and so is a singlet saddle, pair's complex or molecule with a partly filled d shell, where ωB97X-D3(BJ) finds that lower. Those states were tested for stability only in that functional, from which the others start. The d⁰ molecules of Cr, Ru and Os were tested too, unless a doubt says otherwise, but are taken as open shells only where all four functionals prefer that by 8 kJ/mol or more, since exact exchange favours it. Other singlet molecules are restricted and untested. r²SCAN has no exact exchange, and usually puts barriers too low. Spin–orbit coupling is left out, but for the levels of free O, OH and halogen atoms, which are from separate first-order PBE0 runs in our DFT code.", "CCSD(T)": "On restricted Hartree–Fock orbitals with a frozen core, in def2-TZVPP, plus MP2's change on going to def2-QZVPP. It isn't extrapolated to a complete basis. Transition metals' outer s and p shells, and the d shells of Ga to Br and In to I, are correlated in these valence bases with no counterpoise correction, which overbinds their saddles and complexes (by up to 26 kJ/mol, or 39%, in a few tests in MP2).", "thermal_terms": "Ideal gases at 1 bar, of rigid rotors with unscaled harmonic vibrations, each in one conformer. The entropy of modes under about 100 cm⁻¹ is damped by Grimme's formula. All the methods share these terms.", "rates": "Transition-state theory from the free reactants over each saddle, with Eckart's tunnelling. That is in series with their meeting, as hard spheres 5 Å across, and with the products' parting, by detailed balance with such a meeting (or for a single product, with its falling apart at kT/h). They're forward rates, in the limit of high pressure, with any complex in a steady state. An error of 10 kJ/mol changes one eightfold at 300 °C. The shared entropies' error can be tenfold too, and isn't in the spread."}, "known_errors": ["Against measurements on small molecules, ωB97M-V missed three of our five marks. Its reaction enthalpies are off by 7 kJ/mol on average (8%) in 27 cases with no transition metal, which passed, and by 20 (24%) in 14 with one, which missed. Its 16 rates of abstraction are off threefold on average, which passed. Its 12 other rates are off twentyfold, and their changes between like cases by 106%, which missed. The worst are its only two of transition metals: Ti(NMe2)4 with NH3 is ten million times too slow, for no known reason, and Fe(CO)4 with H2, which changes spin, 20,000 times too fast. Its 20 activation energies are off by 7 kJ/mol (42%), which missed. In that order CCSD(T), which lacks that Ti case, is off by 6%, 16%, elevenfold, eightfold and 21%. Four more cases have no calculated rate. Nearly all the rates are of silanes and germanes, and none is of Mo, W, Ru, Rh or Ir, nor of an exchange between centres, a silylation, an addition to an oxo or a transfer of O.", "In 47 random cases with a rate, most of them small, a separate search from other random starts gave one over ten times higher in 1 (2%), by 300,000 times, and over ten times lower in 2.", "DFT refines only the potential's lowest saddle for a stage, unless that fails. "], "molecules": {"InF3": {"spin": "singlet", "reacting_bonds": ["In–F 1.92 Å, order 0.91"], "charges_e": ["In +0.99"], "dipole_D": 0.01, "symmetry_number": 6}, "CH3": {"spin": "doublet", "dipole_D": 0.0, "symmetry_number": 6}, "InF2": {"spin": "doublet", "charges_e": ["In +0.71"], "dipole_D": 3.34, "symmetry_number": 2}, "CH3F": {"spin": "singlet", "reacting_bonds": ["C–F 1.39 Å, order 0.86"], "charges_e": ["C -0.01"], "dipole_D": 1.96, "symmetry_number": 3}}, "reaction_enthalpy_at_298_K_kJ_mol": {"ωB97M-V": -40.4, "PW6B95-D3(BJ)": -52.4, "PBE0-D3(BJ)": -47.5, "r²SCAN-D4": -31.2, "CCSD(T)": -23.9, "range": "28.5 kJ/mol, 73% of their mean size", "signs": "agree"}, "of_which_zero_point_kJ_mol": 19.6, "reaction_entropy_at_298_K_J_mol_K": 9.3, "ωB97M-V_reaction_free_energy_at_1_bar_kJ_mol": {"100 °C": -43.9, "200 °C": -44.3, "300 °C": -44.5, "400 °C": -44.4}, "paths": [{"whole_spin": "doublet", "tries": 264, "path": "The lowest found. A lower one may exist.", "stages": [{"saddle_between": "the reactants' complex and the products' complex, by descents in DFT", "imaginary_mode_cm-1": "801i", "enthalpy_over_the_free_reactants_at_298_K_kJ_mol": {"ωB97M-V": 67.0, "PW6B95-D3(BJ)": 39.5, "PBE0-D3(BJ)": 45.1, "r²SCAN-D4": 36.6, "CCSD(T)": 83.4, "range": "46.8 kJ/mol, 86% of their mean size", "signs": "agree"}, "of_which_zero_point_kJ_mol": 9.4, "entropy_at_298_K_J_mol_K": -100.9, "parting": ["In–F 2.06 Å, order 0.54"], "forming": ["C–F 1.89 Å, order 0.24"], "other_bonds_between_the_two": ["In–C 3.95 Å, order 0.31"], "charge_on_the_first_reactants_atoms_e": -0.16, "spin_on_them": 0.46, "structure_Å": "In 0.00 0.00 0.00; F -1.17 -1.69 0.18; F 0.81 0.84 1.57; F 0.34 0.87 -1.71; C -2.24 -3.23 0.39; H -3.08 -2.95 -0.25; H -2.40 -3.18 1.47; H -1.55 -3.98 0.01"}], "lowest_complexes_found": [{"what": "the products' complex", "enthalpy_over_the_free_reactants_at_298_K_kJ_mol": {"ωB97M-V": -85.2, "PW6B95-D3(BJ)": -90.7, "PBE0-D3(BJ)": -84.8, "r²SCAN-D4": -77.3, "range": "13.4 kJ/mol, 16% of their mean size", "signs": "agree"}, "entropy_at_298_K_J_mol_K": -118.1, "parting": ["In–F 2.40 Å, order 0.16"], "forming": ["C–F 1.43 Å, order 0.76"], "charge_on_the_first_reactants_atoms_e": -0.23, "spin_on_them": 1.0}, {"what": "the reactants' complex", "enthalpy_over_the_free_reactants_at_298_K_kJ_mol": {"ωB97M-V": -51.1, "PW6B95-D3(BJ)": -52.4, "PBE0-D3(BJ)": -52.6, "r²SCAN-D4": -57.2, "range": "6.1 kJ/mol, 11% of their mean size", "signs": "agree"}, "entropy_at_298_K_J_mol_K": -117.1, "parting": ["In–F 1.94 Å, order 0.86"], "forming": ["C–F 3.31 Å, order 0.00"], "other_bonds_between_the_two": ["In–C 2.49 Å, order 0.41"], "charge_on_the_first_reactants_atoms_e": -0.22, "spin_on_them": 0.22}]}], "rates": {"°C": [100, 200, 300, 400], "log10_rate_constant_cm3_per_molecule_and_s": {"ωB97M-V": [-21.0, -19.1, -17.8, -16.8], "PW6B95-D3(BJ)": [-17.2, -16.0, -15.3, -14.7], "PBE0-D3(BJ)": [-17.9, -16.6, -15.8, -15.1], "r²SCAN-D4": [-16.8, -15.7, -15.0, -14.5], "CCSD(T)": [-23.3, -20.9, -19.3, -18.1], "range": [6.5, 5.2, 4.3, 3.6]}, "ωB97M-V_log10_chance_per_collision": [-11.8, -9.9, -8.6, -7.7], "ωB97M-V_limited_at_300_°C_by": "a saddle", "ωB97M-V_tunnelling_factor_at_the_highest_saddle": [1.5, 1.3, 1.2, 1.1]}, "run_times": ["search over shapes, conformers and spins, with the learned potential OrbMol-v2, 4 runs (3 to 5 atoms): 13 to 21 s each on 4 vCPUs (AMD EPYC).", "ωB97X-D3(BJ) relaxations and vibrations, and single points in four functionals, in PySCF, 4 runs (3 to 5 atoms): 17 to 75 s each on 4 vCPUs (AMD EPYC).", "search for a reaction's path, with the learned potential OrbMol-v2, 2 runs (8 atoms): 82 to 256 s each on 16 vCPUs (AMD EPYC, Intel Xeon).", "ωB97X-D3(BJ) saddle search and vibrations, and single points in four functionals, in PySCF (8 atoms): 883 s on 8 vCPUs (Intel Xeon).", "ωB97X-D3(BJ) relaxation of a complex, its vibrations, and single points in four functionals, in PySCF, 2 runs (8 atoms): 559 to 639 s each on 8 vCPUs (AMD EPYC).", "CCSD(T) in a triple-zeta basis, and MP2 in that and a quadruple-zeta one, in PySCF (8 atoms): 1,722 s on 16 vCPUs (Intel Xeon).", "CCSD(T) in a triple-zeta basis, and MP2 in that and a quadruple-zeta one, in PySCF, 4 runs (3 to 5 atoms): 11 to 266 s each on 4 vCPUs (AMD EPYC)."]}